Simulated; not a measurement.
{"reaction": "TaI5 + Al(N(CH3)2)3 → Ta(N(CH3)2)I4 + Al(N(CH3)2)2I", "what": "Exchange of ligands in the gas: I on Ta changes places with N(CH3)2 on the Al of Al(N(CH3)2)3.", "about": "One reaction of two uncharged molecules in the gas. The first is a precursor for atomic layer or chemical vapour deposition, a fragment of one or the product of its earlier exchanges, and the other a co-reactant, etchant, by-product or radical that it may meet. Such reactions run where doses overlap, and are only analogues of those on a surface. The reaction was listed by rule, so the same pair may react faster in another way, and its molecules may never have been made. Each is taken as a monomer, though some, such as BH3 and many of Al's, dimerise. Formulas show which atoms are joined, and no multiple bonds.", "method": {"program": "PySCF 2.15.1, in Gaussian basis sets with density fitting. Elements beyond Kr have scalar-relativistic core potentials, and lighter ones no relativity.", "search": "The learned potential OrbMol-v2 searched each molecule's shapes, conformers and spins. It sought the path from random guesses with the bonds half made, and by drawing the free molecules together, and followed each saddle down on both sides. Isomers of one complex are taken to interconvert freely.", "structures": "The lowest few forms of each molecule and the lowest path's saddles were relaxed in ωB97X-D3(BJ), in def2-TZVP with def2-SVP on C and H. So were that path's intermediates, and the reactants' complex and the deepest one where the potential binds them by over 34 kJ/mol, in one whole spin. That functional also gave the harmonic vibrations (by finite differences), the dipoles, the Mayer bond orders and the Hirshfeld charges, whose free atoms are spherical, spin-restricted Hartree–Fock ones.", "energies": "Single points on those structures in def2-TZVPD, with no counterpoise correction. ωB97M-V is the main method, and each molecule has the spin that is lowest in it. Open shells are unrestricted, and so is a singlet saddle, pair's complex or molecule with a partly filled d shell, where ωB97X-D3(BJ) finds that lower. Those states were tested for stability only in that functional, from which the others start. The d⁰ molecules of Cr, Ru and Os were tested too, unless a doubt says otherwise, but are taken as open shells only where all four functionals prefer that by 8 kJ/mol or more, since exact exchange favours it. Other singlet molecules are restricted and untested. r²SCAN has no exact exchange, and usually puts barriers too low. Spin–orbit coupling is left out, but for the levels of free O, OH and halogen atoms, which are from separate first-order PBE0 runs in our DFT code.", "thermal_terms": "Ideal gases at 1 bar, of rigid rotors with unscaled harmonic vibrations, each in one conformer. The entropy of modes under about 100 cm⁻¹ is damped by Grimme's formula. All the methods share these terms.", "rates": "Transition-state theory from the free reactants over each saddle, with Eckart's tunnelling. That is in series with their meeting, as hard spheres 5 Å across, and with the products' parting, by detailed balance with such a meeting (or for a single product, with its falling apart at kT/h). They're forward rates, in the limit of high pressure, with any complex in a steady state. An error of 10 kJ/mol changes one eightfold at 300 °C. The shared entropies' error can be tenfold too, and isn't in the spread."}, "known_errors": ["Against measurements on small molecules, ωB97M-V missed three of our five marks. Its reaction enthalpies are off by 7 kJ/mol on average (8%) in 27 cases with no transition metal, which passed, and by 20 (24%) in 14 with one, which missed. Its 16 rates of abstraction are off threefold on average, which passed. Its 12 other rates are off twentyfold, and their changes between like cases by 106%, which missed. The worst are its only two of transition metals: Ti(NMe2)4 with NH3 is ten million times too slow, for no known reason, and Fe(CO)4 with H2, which changes spin, 20,000 times too fast. Its 20 activation energies are off by 7 kJ/mol (42%), which missed. In that order CCSD(T), which lacks that Ti case, is off by 6%, 16%, elevenfold, eightfold and 21%. Four more cases have no calculated rate. Nearly all the rates are of silanes and germanes, and none is of Mo, W, Ru, Rh or Ir, nor of an exchange between centres, a silylation, an addition to an oxo or a transfer of O.", "In 47 random cases with a rate, most of them small, a separate search from other random starts gave one over ten times higher in 1 (2%), by 300,000 times, and over ten times lower in 2.", "DFT refines only the potential's lowest saddle for a stage, unless that fails. "], "molecules": {"TaI5": {"spin": "singlet", "reacting_bonds": ["Ta–I 2.61 Å, order 1.26"], "charges_e": ["Ta +0.34"], "dipole_D": 0.01, "symmetry_number": 6}, "Al(N(CH3)2)3": {"spin": "singlet", "reacting_bonds": ["Al–N 1.78 Å, order 1.11"], "charges_e": ["Al +0.58"], "dipole_D": 0.0, "symmetry_number": 6}, "Ta(N(CH3)2)I4": {"spin": "singlet", "reacting_bonds": ["Ta–N 1.90 Å, order 1.38"], "charges_e": ["Ta +0.45"], "dipole_D": 4.32, "symmetry_number": 2}, "Al(N(CH3)2)2I": {"spin": "singlet", "reacting_bonds": ["Al–I 2.46 Å, order 1.13"], "charges_e": ["Al +0.52"], "dipole_D": 2.3, "symmetry_number": 2}}, "reaction_enthalpy_at_298_K_kJ_mol": {"ωB97M-V": -90.0, "PW6B95-D3(BJ)": -74.3, "PBE0-D3(BJ)": -82.5, "r²SCAN-D4": -79.4, "range": "15.7 kJ/mol, 19% of their mean size", "signs": "agree"}, "of_which_zero_point_kJ_mol": 1.6, "reaction_entropy_at_298_K_J_mol_K": 31.1, "ωB97M-V_reaction_free_energy_at_1_bar_kJ_mol": {"100 °C": -101.6, "200 °C": -104.6, "300 °C": -107.6, "400 °C": -110.6}, "paths": [{"whole_spin": "singlet", "tries": 116, "path": "The lowest found. A lower one may exist.", "stages": [{"no_saddle_in_DFT": "On the potential the free reactants can fall together into an intermediate with both the old and the new bonds with no barrier. ωB97X-D3(BJ) single points at 18 places on that approach, from +17 to -152 kJ/mol over those molecules in their lowest spins, rise by 8 kJ/mol, so there may be a barrier of up to about that, but a search from their top found no saddle of this reaction."}, {"saddle_between": "an intermediate with both the old and the new bonds and the products' complex, by descents in DFT", "imaginary_mode_cm-1": "54i", "enthalpy_over_the_free_reactants_at_298_K_kJ_mol": {"ωB97M-V": -85.6, "PW6B95-D3(BJ)": -86.5, "PBE0-D3(BJ)": -78.0, "r²SCAN-D4": -55.4, "range": "31.1 kJ/mol, 41% of their mean size", "signs": "agree"}, "of_which_zero_point_kJ_mol": 6.2, "entropy_at_298_K_J_mol_K": -199.9, "parting": ["Ta–I 2.99 Å, order 0.53", "Al–N 3.03 Å, order 0.05"], "forming": ["Ta–N 1.98 Å, order 1.18", "Al–I 2.49 Å, order 0.93"], "charge_on_the_first_reactants_atoms_e": -0.12, "structure_Å": "Ta 0.00 0.00 0.00; I 0.43 -1.80 2.00; I 0.47 -2.45 -1.64; I 2.70 0.15 -0.02; I -0.44 2.01 1.61; I -2.53 -0.86 -0.15; Al 0.03 -1.15 -3.72; C -1.95 0.27 -5.16; H -2.35 -0.14 -6.11; H -1.06 0.88 -5.40; H -2.72 0.94 -4.74; N -1.62 -0.79 -4.22; C -2.78 -1.56 -3.81; H -3.25 -2.06 -4.68; H -3.54 -0.91 -3.33; H -2.50 -2.33 -3.08; C 2.82 -1.01 -4.30; H 3.33 -0.03 -4.42; H 2.88 -1.28 -3.24; H 3.41 -1.75 -4.87; N 1.45 -0.96 -4.76; C 1.34 -0.64 -6.17; H 0.30 -0.71 -6.51; H 1.70 0.38 -6.39; H 1.94 -1.34 -6.78; C -1.12 1.93 -1.86; H -0.83 2.98 -1.73; H -1.91 1.71 -1.14; H -1.53 1.77 -2.87; N 0.07 1.07 -1.67; C 1.11 1.52 -2.58; H 1.52 2.49 -2.23; H 0.70 1.67 -3.60; H 1.94 0.81 -2.63"}], "lowest_complexes_found": [{"what": "an intermediate with both the old and the new bonds", "enthalpy_over_the_free_reactants_at_298_K_kJ_mol": {"ωB97M-V": -123.9, "PW6B95-D3(BJ)": -130.5, "PBE0-D3(BJ)": -119.8, "r²SCAN-D4": -94.6, "range": "35.9 kJ/mol, 31% of their mean size", "signs": "agree"}, "entropy_at_298_K_J_mol_K": -206.0, "parting": ["Ta–I 2.85 Å, order 0.76", "Al–N 1.98 Å, order 0.58"], "forming": ["Ta–N 2.24 Å, order 0.62", "Al–I 2.61 Å, order 0.62"], "charge_on_the_first_reactants_atoms_e": 0.12}, {"what": "the products' complex", "enthalpy_over_the_free_reactants_at_298_K_kJ_mol": {"ωB97M-V": -142.0, "PW6B95-D3(BJ)": -133.0, "PBE0-D3(BJ)": -139.4, "r²SCAN-D4": -124.7, "range": "17.3 kJ/mol, 13% of their mean size", "signs": "agree"}, "entropy_at_298_K_J_mol_K": -170.0, "parting": ["Ta–I 4.59 Å, order 0.04", "Al–N 3.96 Å, order 0.00"], "forming": ["Ta–N 1.89 Å, order 1.46", "Al–I 2.50 Å, order 1.01"], "other_bonds_between_the_two": ["I–Al 2.77 Å, order 0.51"], "charge_on_the_first_reactants_atoms_e": -0.03}, {"what": "the reactants' complex", "enthalpy_over_the_free_reactants_at_298_K_kJ_mol": {"ωB97M-V": -34.8, "PW6B95-D3(BJ)": -46.3, "PBE0-D3(BJ)": -37.1, "r²SCAN-D4": -24.5, "range": "21.8 kJ/mol, 61% of their mean size", "signs": "agree"}, "entropy_at_298_K_J_mol_K": -174.7, "parting": ["Ta–I 2.66 Å, order 1.14", "Al–N 1.79 Å, order 1.10"], "forming": ["Ta–N 4.14 Å, order 0.02", "Al–I 3.22 Å, order 0.16"], "charge_on_the_first_reactants_atoms_e": 0.2}]}], "rates": {"°C": [100, 200, 300, 400], "log10_rate_constant_cm3_per_molecule_and_s": {"ωB97M-V": [-9.7, -9.7, -9.7, -10.1], "PW6B95-D3(BJ)": [-9.7, -9.7, -9.7, -10.1], "PBE0-D3(BJ)": [-9.7, -9.7, -9.9, -10.6], "r²SCAN-D4": [-9.8, -10.7, -11.7, -12.3], "range": [0.1, 1.0, 2.0, 2.2]}, "ωB97M-V_log10_chance_per_collision": [0.0, 0.0, -0.1, -0.5], "ωB97M-V_limited_at_300_°C_by": "the reactants' meeting, so this is only a ceiling, and the need to line up can make the real rate far lower", "ωB97M-V_tunnelling_factor_at_the_highest_saddle": [1.0, 1.0, 1.0, 1.0]}, "doubts": ["Some of these results are doubtful; see the notes after them."], "notes_on_the_results": {"doubts": ["A stage of the singlet path has no saddle in DFT, and its rate takes that stage to be no bottleneck.", "Its highest saddle lies below the free reactants in electronic energy, where transition-state theory overstates the rate."]}, "run_times": ["search over shapes, conformers and spins, with the learned potential OrbMol-v2, 3 runs (6 to 20 atoms): 20 to 65 s each on 4 vCPUs (AMD EPYC).", "ωB97X-D3(BJ) relaxations and vibrations, and single points in four functionals, in PySCF, 2 runs (6 to 20 atoms): 1,069 to 1,324 s each on 8 vCPUs (AMD EPYC).", "search over shapes, conformers and spins, with the learned potential OrbMol-v2 (28 atoms): 123 s on 16 vCPUs (AMD EPYC).", "ωB97X-D3(BJ) relaxations and vibrations, and single points in four functionals, in PySCF, 2 runs (14 to 28 atoms): 1,302 to 1,432 s each on 16 vCPUs (AMD EPYC).", "search for a reaction's path, with the learned potential OrbMol-v2 (34 atoms): 2,028 s on 16 vCPUs (AMD EPYC).", "ωB97X-D3(BJ) single points along a path, and a saddle search from its top, in PySCF (34 atoms): 9,093 s on 32 vCPUs (AMD EPYC).", "ωB97X-D3(BJ) saddle search and vibrations, and single points in four functionals, in PySCF (34 atoms): 18,715 s on 32 vCPUs (AMD EPYC).", "ωB97X-D3(BJ) relaxation of a complex, its vibrations, and single points in four functionals, in PySCF, 3 runs (34 atoms): 15,167 to 17,895 s each on 32 vCPUs (AMD EPYC, Intel Xeon)."]}